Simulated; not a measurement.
{"series": "Wet etching by F⁻ with NH₄⁺, with 3 further water molecules: Si(GeH₃)–GeH₃, with H or OH on the centre", "what_changes": "the number of OH groups on the centre", "about": "These values are gathered from the members' own records, and the series may have further members that aren't given here. A pair of members is compared in the methods that have both. The methods disagree on it if two put it in opposite orders, each by more than any stated margin, and it's otherwise too close to tell if one is within that margin. Signs are counted likewise. A percentage is null where the mean size is within the margin. Agreement between methods doesn't show that they're right.", "quantities": [{"quantity": "the free-energy barrier at 25 °C, in kJ/mol, as the largest rise from the separate reactants, their complex or an intermediate", "methods_and_checks": ["Each cluster is a free molecule, whose name gives the bond that breaks after a dash, or as atoms 1 and 2 of its SMILES, and one step's rate isn't a film's etch rate. The functionals' values are def2-TZVPD single points by PySCF 2.15.1, in SMD water unless another continuum is named, on B3LYP-D4's structures, which a learned potential proposed, and with B3LYP-D4's vibrations. Any CCSD(T) is Psi4 1.11's DLPNO, with MP2's correction to the basis limit and ωB97M-V's solvation. The separate reactants are the cluster alone, and the etchant with its waters, each at 1 mol/L but for water, which is pure. Every method's barrier is along the path whose top is the lowest found by ωB97M-V, though it may start from a minimum beside that path, and every method's highest free energy is on that same path, which needn't be the lowest by the other methods. These calculations missed their check against measurements. ωB97M-V's barriers are 13 kJ/mol (17%) off on average for molecules in water, and order 49 of 53 clearly different pairs rightly, but its differences are about as far off as the measured ones are large. Against films' etch rates it's 27 kJ/mol (30%) off for Si, Ge and their compounds, and 44 (54%) too low for metals' oxides. It orders only 24 of 35 clear pairs of films rightly, and wrongly makes nitride faster than silica in dilute HF, and Ge slower than Si in H₂O₂.", "The etchant's parts start together, and the cost of bringing them together from a dilute bath is left out."], "members": [{"member": "SiH₂(GeH₃)–GeH₃", "note": "Associative. Its zero leaves out the coming together of F⁻ and NH₄⁺ from a dilute bath, whose free energy is −6 kJ/mol by ωB97M-V at 1 mol/L, from three waters round each.", "ωB97M-V": 98.0, "PBE0-D3(BJ)": 105.3, "r²SCAN-D4": 94.2, "LC-ωPBE-D3(BJ)": 114.9, "ωB97M-V in C-PCM": 85.2}, {"member": "SiH(GeH₃)(OH)–GeH₃", "note": "Associative. Its zero leaves out the coming together of F⁻ and NH₄⁺ from a dilute bath, whose free energy is −6 kJ/mol by ωB97M-V at 1 mol/L, from three waters round each.", "ωB97M-V": 52.4, "PBE0-D3(BJ)": 60.9, "r²SCAN-D4": 58.8, "LC-ωPBE-D3(BJ)": 80.3, "ωB97M-V in C-PCM": 49.2}, {"member": "Si(GeH₃)(OH)₂–GeH₃", "note": "Associative. Its zero leaves out the coming together of F⁻ and NH₄⁺ from a dilute bath, whose free energy is −6 kJ/mol by ωB97M-V at 1 mol/L, from three waters round each.", "ωB97M-V": 47.0, "PBE0-D3(BJ)": 51.6, "r²SCAN-D4": 43.2, "LC-ωPBE-D3(BJ)": 67.1, "ωB97M-V in C-PCM": 36.3}], "agreement": {"margin": 4.0, "all methods": {"on_each_member's_sign": {"agree": 3, "disagree": 0}, "on_each_pair's_order": {"agree": 3, "disagree": 0}}, "PBE0-D3(BJ) against ωB97M-V": {"on_each_member's_sign": {"agree": 3, "disagree": 0}, "on_each_pair's_order": {"agree": 3, "disagree": 0}, "mean_difference": 6.8, "mean_absolute_difference_as_percent_of_the_mean_size": 10.3, "mean_absolute_difference_in_changes_between_members_as_percent_of_their_mean_size": 7.6}, "r²SCAN-D4 against ωB97M-V": {"on_each_member's_sign": {"agree": 3, "disagree": 0}, "on_each_pair's_order": {"agree": 3, "disagree": 0}, "mean_difference": -0.4, "mean_absolute_difference_as_percent_of_the_mean_size": 7.1, "mean_absolute_difference_in_changes_between_members_as_percent_of_their_mean_size": 20.0}, "LC-ωPBE-D3(BJ) against ωB97M-V": {"on_each_member's_sign": {"agree": 3, "disagree": 0}, "on_each_pair's_order": {"agree": 3, "disagree": 0}, "mean_difference": 21.6, "mean_absolute_difference_as_percent_of_the_mean_size": 32.9, "mean_absolute_difference_in_changes_between_members_as_percent_of_their_mean_size": 21.6}, "ωB97M-V in C-PCM against ωB97M-V": {"on_each_member's_sign": {"agree": 3, "disagree": 0}, "on_each_pair's_order": {"agree": 3, "disagree": 0}, "mean_difference": -8.9, "mean_absolute_difference_as_percent_of_the_mean_size": 13.5, "mean_absolute_difference_in_changes_between_members_as_percent_of_their_mean_size": 18.8}}}, {"quantity": "the path's highest free energy above the separate reactants at 25 °C, in kJ/mol", "methods_and_checks": ["Each cluster is a free molecule, whose name gives the bond that breaks after a dash, or as atoms 1 and 2 of its SMILES, and one step's rate isn't a film's etch rate. The functionals' values are def2-TZVPD single points by PySCF 2.15.1, in SMD water unless another continuum is named, on B3LYP-D4's structures, which a learned potential proposed, and with B3LYP-D4's vibrations. Any CCSD(T) is Psi4 1.11's DLPNO, with MP2's correction to the basis limit and ωB97M-V's solvation. The separate reactants are the cluster alone, and the etchant with its waters, each at 1 mol/L but for water, which is pure. Every method's barrier is along the path whose top is the lowest found by ωB97M-V, though it may start from a minimum beside that path, and every method's highest free energy is on that same path, which needn't be the lowest by the other methods. These calculations missed their check against measurements. ωB97M-V's barriers are 13 kJ/mol (17%) off on average for molecules in water, and order 49 of 53 clearly different pairs rightly, but its differences are about as far off as the measured ones are large. Against films' etch rates it's 27 kJ/mol (30%) off for Si, Ge and their compounds, and 44 (54%) too low for metals' oxides. It orders only 24 of 35 clear pairs of films rightly, and wrongly makes nitride faster than silica in dilute HF, and Ge slower than Si in H₂O₂.", "The etchant's parts start together, and the cost of bringing them together from a dilute bath is left out."], "members": [{"member": "SiH₂(GeH₃)–GeH₃", "ωB97M-V": 98.0, "PBE0-D3(BJ)": 105.3, "r²SCAN-D4": 94.2, "LC-ωPBE-D3(BJ)": 114.9, "ωB97M-V in C-PCM": 85.2}, {"member": "SiH(GeH₃)(OH)–GeH₃", "ωB97M-V": 52.4, "PBE0-D3(BJ)": 60.9, "r²SCAN-D4": 58.8, "LC-ωPBE-D3(BJ)": 80.3, "ωB97M-V in C-PCM": 49.2}, {"member": "Si(GeH₃)(OH)₂–GeH₃", "ωB97M-V": 47.0, "PBE0-D3(BJ)": 51.6, "r²SCAN-D4": 43.2, "LC-ωPBE-D3(BJ)": 67.1, "ωB97M-V in C-PCM": 36.3}], "agreement": {"margin": 4.0, "all methods": {"on_each_member's_sign": {"agree": 3, "disagree": 0}, "on_each_pair's_order": {"agree": 3, "disagree": 0}}, "PBE0-D3(BJ) against ωB97M-V": {"on_each_member's_sign": {"agree": 3, "disagree": 0}, "on_each_pair's_order": {"agree": 3, "disagree": 0}, "mean_difference": 6.8, "mean_absolute_difference_as_percent_of_the_mean_size": 10.3, "mean_absolute_difference_in_changes_between_members_as_percent_of_their_mean_size": 7.6}, "r²SCAN-D4 against ωB97M-V": {"on_each_member's_sign": {"agree": 3, "disagree": 0}, "on_each_pair's_order": {"agree": 3, "disagree": 0}, "mean_difference": -0.4, "mean_absolute_difference_as_percent_of_the_mean_size": 7.1, "mean_absolute_difference_in_changes_between_members_as_percent_of_their_mean_size": 20.0}, "LC-ωPBE-D3(BJ) against ωB97M-V": {"on_each_member's_sign": {"agree": 3, "disagree": 0}, "on_each_pair's_order": {"agree": 3, "disagree": 0}, "mean_difference": 21.6, "mean_absolute_difference_as_percent_of_the_mean_size": 32.9, "mean_absolute_difference_in_changes_between_members_as_percent_of_their_mean_size": 21.6}, "ωB97M-V in C-PCM against ωB97M-V": {"on_each_member's_sign": {"agree": 3, "disagree": 0}, "on_each_pair's_order": {"agree": 3, "disagree": 0}, "mean_difference": -8.9, "mean_absolute_difference_as_percent_of_the_mean_size": 13.5, "mean_absolute_difference_in_changes_between_members_as_percent_of_their_mean_size": 18.8}}}]}